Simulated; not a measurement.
{"material": "P4/nmm SrHBr(001) on Fd-3m C(111)", "family": "junctions of semiconductors and insulators", "design": {"substrate": "C", "film": "SrHBr", "fit": 1}, "method": "One abrupt interface between two stoichiometric slabs in vacuum, at 0 K, with the film strained to the substrate. Indices are on the axes of each space group's standard setting. Each crystal was relaxed beforehand in r²SCAN+rVV10 in VASP. The learned potential PET-MAD ranked its faces and endings, and with D3 chose the arrangement, and but for magnetic metals and some other magnets set the film's thinning and inner displacements and each slab's far face, which DFT holds as they are. r²SCAN+rVV10 in our DFT code (PAW, 480 eV, dipole correction) relaxed up to 6 Å on each side of the interface, and the same atoms of each slab alone, for up to three pairs of endings. The values are those of the pair with the highest work of separation less the cost of its two cuts, which is the potential's less what the bare slabs gain in DFT. That pair's bare substrate is then looked up in a table, made once beforehand, of the slabs that this library's calculations relaxed for the same cut of that face. The lowest in the same cell and on the same k-mesh is taken, unless one on another mesh, or in a smaller cell that tiles this one, is clearly lower. Any with more paired anions is passed over. The table's slab is run as it stands, in this cell and on this k-mesh, and here it's 1.35 J/m² lower than the search's own. So the work of separation, the substrate's bare levels and the dipole are that slab's. The bare film is the search's own, and may not be its lowest. The film is then joined to that slab again, as it is wherever under 0.5 J/m² of work is left, or under 1.1 where only the bare slab has rebuilt diamond's (111) face. On that build the new cell ends 1.66 J/m² below the first, so it's reported, and its positions from the learned potential are that placing's. The single points of both bare slabs are then that build's too, as are the bulk runs that line the slabs up. HSE06's edges are from an earlier build, and keep the places that they have there against the middle of r²SCAN+rVV10's gap. Band edges are those of the unstrained bulk crystals in HSE06, plus any spin–orbit shift, lined up by the atoms' potentials in each slab's middle, and followed to the interface along any field there. The spin–orbit shifts of SrHBr are from r²SCAN in VASP.", "check_against_measurements": {"summary": "The valence offsets were compared with published measurements on 103 pairs, whatever face was measured, and the conduction offsets on 40, many of them derived from measured gaps. They were 0.91 and 0.93 eV off (root mean square). Half of the valence offsets were within 0.38 eV, but 19 missed by over 1 eV, and the worst by 3.9 eV. Sorted afterwards, those with a face that is said to be made neutral by a partly filled plane, or with a warning of a field, did no better than predicting no change, and those with a gap of over 6 eV were about 1.2 eV off. The work and the dipole are unchecked. About a fifth of the library was added after this comparison: most of its magnets, ordered alloys and semimetals, every crystal of over 24 atoms, and those with Pr, Nd or a noble gas.", "properties": {"valence offset": {"bar": "missed, with a mean error in a change of 0.92 eV, against a bar of 0.35 and 1.76 for predicting no change", "least_change_taken_as_resolved": "0.95 eV"}, "conduction offset": {"bar": "missed, with a mean error in a change of 0.70 eV, against a bar of 0.35 and 1.42 for predicting no change", "least_change_taken_as_resolved": "0.95 eV"}}}, "known_limit": "Our DFT code often warns that a k-mesh, which is shifted off Γ, lacks the crystal's symmetry. For 107 bulk crystals with that warning, the HSE06 gaps were within 0.1 eV of VASP's. Its effect on the slabs is untested.", "warnings": ["Nothing tests how far the two crystals would react in time, or whether this interface could be grown. Other faces, endings or oxygen contents can give very different values."], "caution": "Some of these results are doubtful; see the notes after them.", "substrate": {"formula": "C", "space_group": "Fd-3m", "lattice_lengths_A": [3.559, 3.559, 3.559], "face": "(111)", "cells_in_the_ending": 1, "outer_planes_before_relaxing": "C, C at 0.5 Å, C at 2.1 Å, C at 2.6 Å", "hse06_gap_eV": 5.3, "r2scan_rvv10_gap_without_spin_orbit_coupling_eV": 4.33, "spin_orbit_coupling_included": false, "bare_ionisation_energy_eV": 6.29, "bare_electron_affinity_eV": 0.98}, "film": {"formula": "SrHBr", "space_group": "P4/nmm", "lattice_lengths_A": [4.213, 4.213, 7.243], "face": "(001)", "cells_in_the_ending": 1, "outer_planes_before_relaxing": "Br, Sr at 1.2 Å, H₂ at 2.5 Å", "on_the_relaxed_bare_face": "each element's outermost atom lies at a depth of 0.0 Å for Br, 1.2 Å for Sr and 2.5 Å for H", "note": "The lattice lengths are the unstrained crystal's, and the bare levels the strained film's.", "hse06_gap_eV": 4.78, "r2scan_rvv10_gap_without_spin_orbit_coupling_eV": 4.17, "spin_orbit_coupling_included": true, "bare_ionisation_energy_eV": 6.93, "bare_electron_affinity_eV": 2.15}, "fit": "3 cells of SrHBr(001) on 10 of C(111), with [100] along [1-21], in 54.8 Å² and 204 atoms; the film is strained by +3.5% and −0.4% in the plane and −1.7% along its normal", "values": {"valence_offset_eV": null, "conduction_offset_eV": null, "work_of_separation_J_per_m2": 0.36, "shortest_distance_across_A": 3.34, "interface_dipole_eV": null, "alignment": null}, "standard_errors": {}, "definitions": {"valence_offset_eV": "The film's valence edge less the substrate's.", "conduction_offset_eV": "The film's conduction edge less the substrate's.", "work_of_separation_J_per_m2": "The energy to part the interface into two relaxed slabs, with the film still strained.", "shortest_distance_across_A": "The shortest distance between an atom of the substrate and one of the film.", "interface_dipole_eV": "How far joining raises the film's levels against the substrate's, from where a common vacuum level puts them."}, "search": ["the learned potential PET-MAD, with D3's dispersion, relaxed 32 placings, and has a work of separation of −0.08 J/m² for the first joined cell, against its own bare slabs", "C ends, before relaxing and in one cell of its face, in C, C at 0.5 Å, C at 2.1 Å, C at 2.6 Å", "SrHBr ends, before relaxing and in one cell of its face, in Br, Sr at 1.2 Å, H₂ at 2.5 Å", "the far face of C, away from the interface, is capped with hydrogen, which the count of atoms includes"], "other_endings": [], "bonding": "shortest distance across 3.34 Å (Br–C, the film's atom first); contacts within 1.17 times their covalent radii and 0.7 Å of both atoms' shortest: none", "structure": {"cell_A": [[0.0, 4.359, 0.0], [-12.582, 0.0, 0.0], [0.0, 0.0, 50.4]], "symbols": "C C C C C C C C C C C C C C H C C C C C C C C C C C C C C H C C C C C C C C C C C C C C H C C C C C C C C C C C C C C H C C C C C C C C C C C C C C H C C C C C C C C C C C C C C H C C C C C C C C C C C C C C H C C C C C C C C C C C C C C H C C C C C C C C C C C C C C H C C C C C C C C C C C C C C H Br Sr H H Sr Br Br Sr H H Sr Br Br Sr H H Sr Br Br Sr H H Sr Br Br Sr H H Sr Br Br Sr H H Sr Br Br Sr H H Sr Br Br Sr H H Sr Br Br Sr H H Sr Br", "substrate_atoms": 150, "positions_from_the_learned_potential_A": [[-8.81, 0.73, 8.23], [-10.07, 1.45, 8.71], [-10.07, 1.45, 10.25], [-10.07, 4.36, 10.77], [-10.07, 0.0, 12.3], [-8.81, 0.73, 12.82], [-8.81, 0.73, 14.36], [-10.07, 1.45, 14.87], [-10.07, 1.45, 16.41], [-10.07, 0.0, 16.93], [-10.07, 4.36, 18.41], [-8.81, 0.65, 18.98], [-8.81, 1.45, 21.22], [-10.07, 2.14, 21.22], [-8.81, 0.73, 7.13], [-10.07, 2.91, 8.23], [-11.32, 3.63, 8.71], [-11.32, 3.63, 10.25], [-11.32, 2.18, 10.77], [-11.32, 2.18, 12.3], [-10.07, 2.91, 12.82], [-10.07, 2.91, 14.36], [-11.32, 3.63, 14.87], [-11.32, 3.63, 16.41], [-11.32, 2.18, 16.93], [-11.32, 2.18, 18.57], [-10.07, 2.96, 19.01], [-10.07, 3.52, 20.53], [-11.33, 0.07, 20.52], [-10.06, 2.91, 7.13], [-6.29, 0.73, 8.23], [-7.55, 1.45, 8.71], [-7.55, 1.45, 10.25], [-7.55, 4.36, 10.77], [-7.55, 0.0, 12.3], [-6.29, 0.73, 12.82], [-6.29, 0.73, 14.36], [-7.55, 1.45, 14.87], [-7.55, 1.45, 16.41], [-7.55, 0.0, 16.93], [-7.55, 4.36, 18.41], [-6.29, 0.66, 18.98], [-6.29, 1.45, 21.22], [-7.55, 2.14, 21.22], [-6.29, 0.73, 7.13], [-7.55, 2.91, 8.23], [-8.81, 3.63, 8.71], [-8.81, 3.63, 10.25], [-8.81, 2.18, 10.77], [-8.81, 2.18, 12.3], [-7.55, 2.91, 12.82], [-7.55, 2.91, 14.36], [-8.81, 3.63, 14.87], [-8.81, 3.63, 16.41], [-8.81, 2.18, 16.93], [-8.81, 2.18, 18.57], [-7.55, 2.96, 19.01], [-7.56, 3.52, 20.53], [-8.81, 0.07, 20.52], [-7.55, 2.91, 7.13], [-3.77, 0.73, 8.23], [-5.03, 1.45, 8.71], [-5.03, 1.45, 10.25], [-5.03, 4.36, 10.77], [-5.03, 0.0, 12.3], [-3.77, 0.73, 12.82], [-3.77, 0.73, 14.36], [-5.03, 1.45, 14.87], [-5.03, 1.45, 16.41], [-5.03, 0.0, 16.93], [-5.03, 4.36, 18.41], [-3.78, 0.65, 18.98], [-3.78, 1.45, 21.22], [-5.03, 2.14, 21.22], [-3.77, 0.73, 7.13], [-5.03, 2.91, 8.23], [-6.29, 3.63, 8.71], [-6.29, 3.63, 10.25], [-6.29, 2.18, 10.77], [-6.29, 2.18, 12.3], [-5.03, 2.91, 12.82], [-5.03, 2.91, 14.36], [-6.29, 3.63, 14.87], [-6.29, 3.63, 16.41], [-6.29, 2.18, 16.93], [-6.29, 2.18, 18.57], [-5.03, 2.96, 19.01], [-5.03, 3.52, 20.53], [-6.3, 0.07, 20.52], [-5.03, 2.91, 7.13], [-1.26, 0.73, 8.23], [-2.52, 1.45, 8.71], [-2.52, 1.45, 10.25], [-2.52, 4.36, 10.77], [-2.52, 0.0, 12.3], [-1.26, 0.73, 12.82], [-1.26, 0.73, 14.36], [-2.52, 1.45, 14.87], [-2.52, 1.45, 16.41], [-2.52, 0.0, 16.93], [-2.52, 4.36, 18.41], [-1.26, 0.65, 18.98], [-1.26, 1.45, 21.22], [-2.52, 2.14, 21.22], [-1.26, 0.73, 7.13], [-2.52, 2.91, 8.23], [-3.77, 3.63, 8.71], [-3.77, 3.63, 10.25], [-3.77, 2.18, 10.77], [-3.77, 2.18, 12.3], [-2.52, 2.91, 12.82], [-2.52, 2.91, 14.36], [-3.77, 3.63, 14.87], [-3.77, 3.63, 16.41], [-3.77, 2.18, 16.93], [-3.77, 2.18, 18.57], [-2.51, 2.96, 19.0], [-2.51, 3.52, 20.53], [-3.77, 0.07, 20.52], [-2.51, 2.91, 7.13], [-11.32, 0.73, 8.23], [-12.58, 1.45, 8.71], [-12.58, 1.45, 10.25], [-12.58, 4.36, 10.77], [0.0, 0.0, 12.3], [-11.32, 0.73, 12.82], [-11.32, 0.73, 14.36], [-0.0, 1.45, 14.87], [-0.0, 1.45, 16.41], [0.0, 0.0, 16.93], [-12.58, 4.36, 18.41], [-11.32, 0.65, 18.98], [-11.33, 1.45, 21.22], [-0.0, 2.14, 21.22], [-11.32, 0.73, 7.13], [-12.58, 2.91, 8.23], [-1.26, 3.63, 8.71], [-1.26, 3.63, 10.25], [-1.26, 2.18, 10.77], [-1.26, 2.18, 12.3], [0.0, 2.91, 12.82], [0.0, 2.91, 14.36], [-1.26, 3.63, 14.87], [-1.26, 3.63, 16.41], [-1.26, 2.18, 16.93], [-1.25, 2.18, 18.57], [-12.58, 2.96, 19.0], [-0.0, 3.51, 20.53], [-1.26, 0.07, 20.52], [-12.58, 2.91, 7.13], [-10.76, 1.8, 43.27], [-8.67, 3.98, 42.03], [-10.76, 3.99, 40.72], [-8.67, 1.8, 40.72], [-10.77, 1.8, 39.39], [-8.66, 3.98, 38.24], [-10.76, 1.8, 36.07], [-8.67, 3.98, 34.94], [-10.77, 3.98, 33.6], [-8.66, 1.8, 33.59], [-10.76, 1.8, 32.25], [-8.66, 3.98, 31.12], [-10.76, 1.8, 28.95], [-8.66, 3.98, 27.81], [-10.76, 3.98, 26.49], [-8.66, 1.8, 26.48], [-10.76, 1.8, 25.17], [-8.66, 3.98, 23.95], [-6.57, 1.8, 43.27], [-4.47, 3.98, 42.03], [-6.57, 3.99, 40.72], [-4.48, 1.8, 40.72], [-6.57, 1.8, 39.39], [-4.47, 3.98, 38.24], [-6.57, 1.8, 36.07], [-4.47, 3.98, 34.94], [-6.57, 3.98, 33.6], [-4.47, 1.8, 33.59], [-6.57, 1.8, 32.25], [-4.47, 3.98, 31.12], [-6.57, 1.8, 28.95], [-4.47, 3.98, 27.81], [-6.57, 3.98, 26.49], [-4.47, 1.8, 26.48], [-6.57, 1.8, 25.17], [-4.47, 3.98, 23.94], [-2.38, 1.8, 43.27], [-0.28, 3.98, 42.03], [-2.38, 3.99, 40.72], [-0.28, 1.8, 40.72], [-2.38, 1.8, 39.39], [-0.28, 3.98, 38.24], [-2.37, 1.8, 36.07], [-0.28, 3.98, 34.94], [-2.38, 3.98, 33.6], [-0.27, 1.8, 33.59], [-2.37, 1.8, 32.25], [-0.28, 3.98, 31.12], [-2.37, 1.8, 28.95], [-0.28, 3.98, 27.81], [-2.37, 3.98, 26.49], [-0.28, 1.8, 26.48], [-2.37, 1.8, 25.17], [-0.28, 3.98, 23.94]], "relaxed_positions_A": [[-8.81, 0.73, 8.23], [-10.07, 1.45, 8.71], [-10.07, 1.45, 10.25], [-10.07, 4.36, 10.77], [-10.07, 0.0, 12.3], [-8.81, 0.73, 12.82], [-8.81, 0.73, 14.36], [-10.07, 1.45, 14.87], [-10.07, 1.45, 16.41], [-10.07, 0.0, 16.93], [-10.07, 4.36, 18.41], [-8.81, 0.65, 18.98], [-8.81, 1.45, 21.21], [-10.06, 2.14, 21.23], [-8.81, 0.73, 7.13], [-10.07, 2.91, 8.23], [-11.32, 3.63, 8.71], [-11.32, 3.63, 10.25], [-11.32, 2.18, 10.77], [-11.32, 2.18, 12.3], [-10.07, 2.91, 12.82], [-10.07, 2.91, 14.36], [-11.32, 3.63, 14.87], [-11.32, 3.63, 16.41], [-11.32, 2.18, 16.93], [-11.33, 2.18, 18.57], [-10.07, 2.96, 19.01], [-10.07, 3.51, 20.53], [-11.32, 0.07, 20.52], [-10.06, 2.91, 7.13], [-6.29, 0.73, 8.23], [-7.55, 1.45, 8.71], [-7.55, 1.45, 10.25], [-7.55, 4.36, 10.77], [-7.55, 0.0, 12.3], [-6.29, 0.73, 12.82], [-6.29, 0.73, 14.36], [-7.55, 1.45, 14.87], [-7.55, 1.45, 16.41], [-7.55, 0.0, 16.93], [-7.55, 4.36, 18.41], [-6.29, 0.66, 18.98], [-6.29, 1.45, 21.22], [-7.55, 2.14, 21.22], [-6.29, 0.73, 7.13], [-7.55, 2.91, 8.23], [-8.81, 3.63, 8.71], [-8.81, 3.63, 10.25], [-8.81, 2.18, 10.77], [-8.81, 2.18, 12.3], [-7.55, 2.91, 12.82], [-7.55, 2.91, 14.36], [-8.81, 3.63, 14.87], [-8.81, 3.63, 16.41], [-8.81, 2.18, 16.93], [-8.81, 2.18, 18.57], [-7.55, 2.96, 19.01], [-7.55, 3.52, 20.53], [-8.81, 0.07, 20.52], [-7.55, 2.91, 7.13], [-3.77, 0.73, 8.23], [-5.03, 1.45, 8.71], [-5.03, 1.45, 10.25], [-5.03, 4.36, 10.77], [-5.03, 0.0, 12.3], [-3.77, 0.73, 12.82], [-3.77, 0.73, 14.36], [-5.03, 1.45, 14.87], [-5.03, 1.45, 16.41], [-5.03, 0.0, 16.93], [-5.03, 4.36, 18.41], [-3.78, 0.66, 18.98], [-3.77, 1.45, 21.22], [-5.03, 2.14, 21.22], [-3.77, 0.73, 7.13], [-5.03, 2.91, 8.23], [-6.29, 3.63, 8.71], [-6.29, 3.63, 10.25], [-6.29, 2.18, 10.77], [-6.29, 2.18, 12.3], [-5.03, 2.91, 12.82], [-5.03, 2.91, 14.36], [-6.29, 3.63, 14.87], [-6.29, 3.63, 16.41], [-6.29, 2.18, 16.93], [-6.3, 2.18, 18.57], [-5.04, 2.96, 19.01], [-5.03, 3.52, 20.53], [-6.29, 0.07, 20.52], [-5.03, 2.91, 7.13], [-1.26, 0.73, 8.23], [-2.52, 1.45, 8.71], [-2.52, 1.45, 10.25], [-2.52, 4.36, 10.77], [-2.52, 0.0, 12.3], [-1.26, 0.73, 12.82], [-1.26, 0.73, 14.36], [-2.52, 1.45, 14.87], [-2.52, 1.45, 16.41], [-2.52, 0.0, 16.93], [-2.52, 4.36, 18.41], [-1.26, 0.65, 18.98], [-1.26, 1.45, 21.22], [-2.51, 2.14, 21.23], [-1.26, 0.73, 7.13], [-2.52, 2.91, 8.23], [-3.77, 3.63, 8.71], [-3.77, 3.63, 10.25], [-3.77, 2.18, 10.77], [-3.77, 2.18, 12.3], [-2.52, 2.91, 12.82], [-2.52, 2.91, 14.36], [-3.77, 3.63, 14.87], [-3.77, 3.63, 16.41], [-3.77, 2.18, 16.93], [-3.78, 2.18, 18.57], [-2.52, 2.96, 19.01], [-2.51, 3.52, 20.53], [-3.77, 0.07, 20.52], [-2.51, 2.91, 7.13], [-11.32, 0.73, 8.23], [-12.58, 1.45, 8.71], [-12.58, 1.45, 10.25], [-12.58, 4.36, 10.77], [0.0, 0.0, 12.3], [-11.32, 0.73, 12.82], [-11.32, 0.73, 14.36], [0.0, 1.45, 14.87], [0.0, 1.45, 16.41], [0.0, 0.0, 16.93], [-12.58, 4.36, 18.41], [-11.33, 0.65, 18.98], [-11.32, 1.45, 21.22], [0.0, 2.14, 21.22], [-11.32, 0.73, 7.13], [-12.58, 2.91, 8.23], [-1.26, 3.63, 8.71], [-1.26, 3.63, 10.25], [-1.26, 2.18, 10.77], [-1.26, 2.18, 12.3], [0.0, 2.91, 12.82], [0.0, 2.91, 14.36], [-1.26, 3.63, 14.87], [-1.26, 3.63, 16.41], [-1.26, 2.18, 16.93], [-1.26, 2.18, 18.57], [-12.58, 2.96, 19.01], [0.0, 3.51, 20.53], [-1.26, 0.07, 20.52], [-12.58, 2.91, 7.13], [-10.76, 1.81, 43.26], [-8.67, 3.99, 42.02], [-10.76, 3.99, 40.71], [-8.67, 1.81, 40.71], [-10.77, 1.81, 39.38], [-8.66, 3.98, 38.24], [-10.76, 1.8, 36.06], [-8.67, 3.98, 34.93], [-10.77, 3.99, 33.59], [-8.66, 1.8, 33.58], [-10.76, 1.81, 32.25], [-8.66, 3.98, 31.12], [-10.76, 1.8, 28.94], [-8.67, 3.98, 27.81], [-10.76, 3.98, 26.49], [-8.67, 1.8, 26.48], [-10.76, 1.8, 25.16], [-8.67, 3.98, 24.0], [-6.57, 1.81, 43.26], [-4.47, 3.99, 42.02], [-6.57, 3.99, 40.71], [-4.48, 1.81, 40.71], [-6.57, 1.81, 39.38], [-4.47, 3.98, 38.24], [-6.57, 1.8, 36.06], [-4.47, 3.98, 34.93], [-6.57, 3.99, 33.59], [-4.47, 1.8, 33.58], [-6.57, 1.81, 32.25], [-4.47, 3.98, 31.12], [-6.57, 1.8, 28.94], [-4.47, 3.98, 27.81], [-6.57, 3.98, 26.49], [-4.47, 1.8, 26.48], [-6.57, 1.8, 25.16], [-4.47, 3.98, 24.0], [-2.38, 1.81, 43.26], [-0.28, 3.99, 42.02], [-2.38, 3.99, 40.71], [-0.28, 1.81, 40.71], [-2.38, 1.81, 39.38], [-0.28, 3.98, 38.24], [-2.37, 1.8, 36.06], [-0.28, 3.98, 34.93], [-2.38, 3.99, 33.59], [-0.27, 1.8, 33.58], [-2.37, 1.81, 32.25], [-0.28, 3.98, 31.12], [-2.37, 1.8, 28.94], [-0.28, 3.98, 27.81], [-2.37, 3.98, 26.49], [-0.28, 1.8, 26.48], [-2.37, 1.81, 25.16], [-0.28, 3.99, 24.0]], "largest_force_eV_per_A": 0.135}, "notes_on_the_results": {"warnings": ["Alone, the slab of C has states deep in its gap, as a face that isn't fully reconstructed does. Its bare levels, the dipole and the work may therefore be far from a real surface's, and so may the line-up where the crystals hardly bond.", "The comparison with measurements had each search's own bare slabs and joined cell, so it doesn't test a work that is found this way."], "why_null": "Values of valence_offset_eV, conduction_offset_eV, interface_dipole_eV and alignment that aren't known to be sound are left out."}, "run_times": ["structure search with the learned potential PET-MAD and D3 (204 atoms): 525 s on 16 vCPUs (AMD EPYC).", "r²SCAN+rVV10 potentials and edges of a bulk crystal in our DFT code, 2 runs (2 to 6 atoms): 4 to 7 s each on 16 vCPUs (AMD EPYC).", "HSE06 band edges of a bulk crystal in our DFT code, 2 runs (2 to 6 atoms): 4 to 7 s each on 16 vCPUs (AMD EPYC).", "r²SCAN+rVV10 relaxation of a slab in our DFT code, 4 runs (54 to 204 atoms): 90 to 1,124 s each on 16 vCPUs (AMD EPYC, Intel Xeon).", "r²SCAN+rVV10 single point of a slab in our DFT code, 3 runs (54 to 204 atoms): 47 to 187 s each on 16 vCPUs (AMD EPYC, Intel Xeon).", "r²SCAN+rVV10 single point of the table's slab in our DFT code (150 atoms): 127 s on 16 vCPUs (Intel Xeon).", "r²SCAN+rVV10 single point of a slab in our DFT code, 2 runs (204 atoms): 127 to 204 s each on 16 vCPUs (Intel Xeon).", "r²SCAN+rVV10 single point of a slab in our DFT code, 2 runs (54 to 150 atoms): 41 to 55 s each on 8 vCPUs (AMD EPYC).", "potentials and band edges of a bulk crystal in our DFT code, in r²SCAN+rVV10, 2 runs (2 to 6 atoms): 3 to 6 s each on 16 vCPUs (AMD EPYC).", "search of a film's placings with the learned potential PET-MAD and D3 (204 atoms): 136 s on 16 vCPUs (AMD EPYC).", "r²SCAN+rVV10 relaxation of a slab in our DFT code (204 atoms): 571 s on 16 vCPUs (AMD EPYC).", "HSE06 band edges of C, at listed points and over the zone, in our DFT code (2 atoms): 6 s on 16 vCPUs (AMD EPYC).", "HSE06 band edges of SrHBr, at listed points and over the zone, in our DFT code (6 atoms): 11 s on 16 vCPUs (AMD EPYC)."]}